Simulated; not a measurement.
{"material": "amorphous Ge₂₂Ga₁₂Si₈Se₃₈.₃S₁₉.₇", "family": "chalcogenide glasses", "design": {"Ge": 22, "As": 0, "Sb": 0, "Si": 8, "Ga": 12, "chalcogens": {"Se": 66, "S": 34}}, "nominal_atomic_percent": {"Ge": 22, "Ga": 12, "Si": 8, "Se": 38.28, "S": 19.72}, "method": "One small cell of this glass, which a learned potential quenched from the melt. r²SCAN-D3 in the DFT code relaxed the atoms without spin, in a cell whose volume the potential had set, and HSE06 was run on the result. A gap lies between a cell's highest filled and lowest empty levels at Γ. The gap without tail states leaves about four orbitals per hundred atoms out of each band. The formation energy is from the elements' crystals, with no correction. The quench is many orders of magnitude faster than any real melt's, and the glass has no hydrogen or pores, so a deposited film may be denser or lighter. This composition may crystallise or unmix when it is really melted. In tests r²SCAN-D3 lowered the potential's resting cells by 20 to 75 meV/atom, so the potential's structures are approximate.", "check_against_measurements": "None of these values has been checked against measurements.", "atoms_in_the_cell": {"Ga": 10, "Ge": 18, "S": 16, "Se": 32, "Si": 7}, "shows_crystalline_order": false, "formation_energy_ev_per_atom": -0.373, "r2scan_gap_ev": 1.034, "r2scan_gap_without_tail_states_ev": 1.822, "hse06_gap_ev": 1.471, "hse06_gap_without_tail_states_ev": 2.329, "relaxation": {"converged": true, "steps": 14, "energy_change_ev": -1.677, "largest_force_left_ev_per_angstrom": 0.042}, "structure_from_the_learned_potential": {"cubic_cell_side_angstrom": 13.049, "positions_angstrom": {"Ga": [[7.968, 2.408, 8.605], [4.763, 1.789, 6.596], [6.057, 12.755, 3.893], [2.29, 8.151, 2.966], [2.489, 7.609, 6.433], [12.505, 12.231, 4.621], [8.478, 4.165, 1.274], [6.535, 11.235, 0.808], [10.361, 8.922, 5.668], [12.395, 4.186, 0.583]], "Ge": [[5.807, 2.5, 12.741], [12.641, 3.153, 4.717], [0.447, 7.58, 0.544], [6.511, 11.935, 9.813], [3.051, 4.794, 0.152], [3.6, 0.353, 11.04], [3.395, 10.863, 7.974], [8.888, 10.837, 3.363], [10.922, 0.6, 8.503], [13.045, 1.009, 1.901], [11.12, 3.466, 6.765], [2.878, 1.0, 3.933], [7.985, 7.598, 1.455], [11.862, 7.289, 6.785], [7.421, 8.897, 3.605], [5.132, 7.907, 8.372], [1.334, 1.698, 5.823], [5.215, 8.956, 5.113]], "S": [[4.279, 12.819, 5.489], [5.588, 9.983, 7.229], [9.779, 10.381, 7.338], [6.185, 8.868, 0.175], [4.879, 2.62, 1.749], [11.982, 2.418, 12.285], [4.3, 11.17, 10.172], [0.725, 10.175, 10.864], [4.163, 6.925, 2.613], [4.338, 6.458, 12.149], [10.063, 10.577, 10.616], [8.462, 7.739, 5.188], [12.024, 12.171, 12.679], [7.525, 3.772, 12.262], [7.276, 4.542, 8.876], [5.119, 11.242, 2.532]], "Se": [[11.349, 8.494, 0.015], [2.438, 9.2, 0.695], [9.316, 1.472, 10.435], [9.399, 1.745, 6.734], [0.332, 12.722, 6.771], [2.642, 8.477, 8.685], [12.133, 8.027, 9.024], [8.311, 7.807, 9.422], [2.627, 9.54, 4.889], [2.571, 12.628, 0.065], [11.355, 1.18, 3.803], [1.318, 0.506, 10.023], [5.893, 1.164, 8.695], [6.275, 0.082, 12.214], [0.277, 6.96, 2.797], [11.233, 10.272, 3.819], [8.866, 11.563, 1.155], [6.912, 5.647, 2.309], [10.574, 5.35, 1.524], [5.926, 3.271, 5.067], [9.956, 5.579, 6.924], [2.718, 2.729, 7.411], [8.034, 12.184, 5.088], [3.955, 3.167, 11.395], [10.32, 5.283, 10.889], [8.432, 2.086, 2.465], [1.392, 12.184, 3.129], [12.316, 2.863, 8.819], [0.936, 3.314, 2.343], [0.751, 5.672, 12.137], [0.716, 6.019, 6.136], [4.776, 6.703, 6.129]], "Si": [[11.846, 10.265, 11.741], [0.87, 12.146, 11.704], [6.309, 1.991, 3.219], [10.908, 3.12, 10.639], [10.152, 9.16, 9.017], [9.028, 5.662, 9.061], [4.34, 7.823, 0.678]]}}, "structure_relaxed_by_dft": {"cubic_cell_side_angstrom": 13.049, "positions_angstrom": {"Ga": [[8.194, 2.341, 8.498], [4.776, 1.729, 6.53], [5.96, 12.817, 3.937], [2.325, 8.29, 3.059], [2.566, 7.559, 6.564], [12.351, 12.178, 4.561], [8.326, 4.157, 1.27], [6.35, 11.244, 0.869], [10.315, 8.997, 5.687], [12.221, 4.32, 0.748]], "Ge": [[5.726, 2.653, 12.753], [12.66, 2.688, 4.735], [0.368, 7.655, 0.766], [6.676, 12.022, 9.825], [3.147, 4.857, 0.34], [3.735, 0.431, 10.948], [3.558, 10.75, 8.064], [8.652, 10.897, 3.417], [11.834, 0.338, 8.714], [0.093, 0.964, 1.787], [11.099, 3.362, 6.646], [2.936, 0.789, 3.819], [7.792, 7.636, 1.349], [11.934, 7.345, 6.717], [7.372, 8.811, 3.557], [5.239, 7.815, 8.508], [1.506, 1.446, 5.744], [5.294, 8.883, 5.208]], "S": [[4.277, 12.759, 5.542], [5.728, 9.878, 7.261], [10.105, 10.496, 7.369], [5.97, 9.071, 13.041], [4.819, 2.636, 1.719], [12.123, 2.611, 12.265], [4.594, 11.046, 10.151], [0.63, 10.184, 10.922], [4.173, 7.125, 2.544], [4.143, 6.579, 12.114], [10.087, 10.546, 10.631], [8.591, 7.694, 5.066], [11.977, 12.153, 12.852], [7.454, 3.834, 12.21], [7.387, 4.494, 8.607], [5.029, 11.218, 2.626]], "Se": [[11.279, 8.462, 0.095], [2.205, 9.317, 0.776], [9.422, 1.513, 10.416], [9.392, 1.8, 6.479], [0.314, 12.544, 6.703], [2.723, 8.367, 8.793], [12.245, 7.982, 8.987], [8.404, 7.83, 9.095], [2.811, 9.534, 5.054], [2.577, 12.659, 13.001], [11.221, 1.065, 3.653], [0.968, 0.543, 10.017], [6.076, 1.185, 8.594], [6.077, 0.131, 12.177], [0.241, 7.174, 3.062], [11.045, 10.259, 3.743], [8.686, 11.587, 1.147], [6.846, 5.678, 2.309], [10.373, 5.338, 1.696], [5.847, 3.289, 5.077], [10.129, 5.562, 6.75], [2.694, 2.587, 7.409], [7.954, 12.257, 5.167], [3.829, 3.204, 11.462], [10.379, 5.311, 10.695], [8.33, 2.058, 2.373], [1.241, 12.094, 3.096], [12.422, 2.931, 8.657], [0.704, 3.468, 2.688], [0.717, 5.719, 12.464], [0.779, 6.016, 6.195], [4.816, 6.645, 6.176]], "Si": [[11.791, 10.25, 11.882], [0.783, 12.181, 11.734], [6.262, 2.003, 3.224], [10.97, 3.125, 10.572], [10.312, 9.18, 8.995], [9.076, 5.672, 8.87], [4.208, 7.98, 0.593]]}}, "run_times": ["a learned potential's quench at 0.5 K/ps in LAMMPS, 4 melts to a run, 4 runs (400 atoms): 7,208 to 7,496 s each on 4 vCPUs (AMD EPYC).", "a learned potential's quench of 6 small cells in LAMMPS (81 atoms): 258 s on 4 vCPUs (AMD EPYC).", "r²SCAN-D3 relaxation, 6 runs (81 to 83 atoms): 94 to 303 s each on 16 vCPUs (Intel Xeon).", "r²SCAN-D3 single point, 6 runs (81 to 83 atoms): 13 to 29 s each on 16 vCPUs (Intel Xeon).", "HSE06 single point, 6 runs (81 to 83 atoms): 193 to 297 s each on 16 vCPUs (Intel Xeon)."]}